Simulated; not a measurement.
{"formula": "Cs2Be3Se4", "space_group": "Ibam", "property": "effective masses", "method": {"name": "r²SCAN without spin–orbit coupling or phonons, as the bare bands' conductivity masses, averaged over each edge's carriers at 300 K", "program": "The DFT code and BoltzTraP2 26.3.1", "known_error": "In our tests against HSE06 with spin–orbit coupling, r²SCAN's mean masses were 8% off for the electrons of 12 semiconductors and 13% off for the holes of nine, which were mostly too light."}, "notes": ["A carrier's mass is the harmonic mean over directions.", "The distance to the next band is the least at one k-point, among the states within 0.1 eV of the edge.", "Coordinates of k are in the reciprocal axes of the conventional cell.", "The remaining notes are on the crystal's structure and ground state.", "The gap in r²SCAN is typically 20 to 30% too narrow, by our tests."], "values": {"electron_mass_mₑ": 0.48, "electron_masses_by_direction_mₑ": {"along b": 0.44, "along a": 0.44, "along c": 0.57}, "electron_density_of_states_mass_mₑ": 0.47, "effective_density_of_conduction_states_at_300_K_per_cm3": 8.2e+18, "conduction_bottom_at": "zone-boundary point k = (0, 0, 1)", "distance_to_the_next_conduction_band_eV": 0.52, "hole_mass_mₑ": 1.4, "hole_masses_by_direction_mₑ": {"along a": 0.88, "along b": 1.2, "along c": 6.5}, "hole_density_of_states_mass_mₑ": 1.6, "effective_density_of_valence_states_at_300_K_per_cm3": 4.9e+19, "valence_top_at": "Γ", "distance_to_the_next_valence_band_eV": 0.02}, "structure": {"cell": {"a": 5.604, "b": 11.077, "c": 14.378}, "sites": [["Cs", "8j", 0.2353, 0.378, 0], ["Be", "4a", 0, 0, 0.25], ["Be", "8g", 0, 0.2641, 0.25], ["Se", "16k", 0.2251, 0.1322, 0.1654]], "relaxed_in": "r²SCAN", "starting_structure": "a guess, made by putting other elements into another crystal's structure, and relaxing or resizing it with learned potentials"}, "ground_state": {"method": "r²SCAN", "program": "dft", "energy_above_hull_meV_per_atom": 0, "magnetic_order": "none"}, "run_times": {"this_property": ["r²SCAN single point with band energies, 5 runs (18 atoms, 24 k-points): from 8 s (bands at 30 k-points) to 79 s (bands at 320 k-points) on 16 vCPUs (Intel Xeon), summing to 3.0 min.", "r²SCAN single point with band energies (18 atoms, 24 k-points, bands at 19 k-points): 22 s on 4 vCPUs (Intel Xeon).", "BoltzTraP2, band interpolation and Boltzmann transport (18 atoms, 5 bands, 449 irreducible k-points): 9 s on 4 vCPUs (Intel Xeon).", "Together these used 50 vCPU-minutes."]}}